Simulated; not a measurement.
{"material": "Fm-3m LiI(110) on I-42d AgGaSe₂(101)", "family": "junctions of semiconductors and insulators", "design": {"substrate": "AgGaSe2", "film": "LiI", "fit": 1}, "method": "One abrupt interface between two stoichiometric slabs in vacuum, at 0 K, with the film strained to the substrate. Indices are on the axes of each space group's standard setting. Each crystal was relaxed beforehand in r²SCAN+rVV10 in VASP. The learned potential PET-MAD ranked its faces and endings, and with D3 chose the arrangement, and but for magnetic metals and some other magnets set the film's thinning and inner displacements and each slab's far face, which DFT holds as they are. r²SCAN+rVV10 in our DFT code (PAW, 480 eV, dipole correction) relaxed up to 6 Å on each side of the interface, and the same atoms of each slab alone, for up to three pairs of endings. The values are those of the pair with the highest work of separation less the cost of its two cuts, which is the potential's less what the bare slabs gain in DFT. Band edges are those of the unstrained bulk crystals in HSE06, plus any spin–orbit shift from r²SCAN in VASP, lined up by the atoms' potentials in each slab's middle, and followed to the interface along any field there.", "check_against_measurements": {"summary": "The valence offsets were compared with published measurements on 103 pairs, whatever face was measured, and the conduction offsets on 40, many of them derived from measured gaps. They were 0.91 and 0.93 eV off (root mean square). Half of the valence offsets were within 0.38 eV, but 19 missed by over 1 eV, and the worst by 3.9 eV. Sorted afterwards, those with a face that is said to be made neutral by a partly filled plane, or with a warning of a field, did no better than predicting no change, and those with a gap of over 6 eV were about 1.2 eV off. The work and the dipole are unchecked. About a fifth of the library was added after this comparison: most of its magnets, ordered alloys and semimetals, every crystal of over 24 atoms, and those with Pr, Nd or a noble gas.", "properties": {"valence offset": {"bar": "missed, with a mean error in a change of 0.92 eV, against a bar of 0.35 and 1.76 for predicting no change", "least_change_taken_as_resolved": "0.95 eV"}, "conduction offset": {"bar": "missed, with a mean error in a change of 0.70 eV, against a bar of 0.35 and 1.42 for predicting no change", "least_change_taken_as_resolved": "0.95 eV"}}}, "known_limit": "Our DFT code often warns that a k-mesh, which is shifted off Γ, lacks the crystal's symmetry. For 107 bulk crystals with that warning, the HSE06 gaps were within 0.1 eV of VASP's. Its effect on the slabs is untested.", "warnings": ["Nothing tests how far the two crystals would react in time, or whether this interface could be grown. Other faces, endings or oxygen contents can give very different values."], "caution": "Some of these results are doubtful; see the notes after them.", "substrate": {"formula": "AgGaSe2", "space_group": "I-42d", "lattice_lengths_A": [5.982, 5.982, 10.955], "face": "(101)", "cells_in_the_ending": 1, "outer_planes_before_relaxing": "Se, Ga at 0.5 Å, Se at 1.2 Å, Ga at 1.8 Å", "on_the_relaxed_bare_face": "each element's outermost atom lies at a depth of 0.0 Å for Se, 1.1 Å for Ga and 3.0 Å for Ag", "hse06_gap_eV": 1.39, "r2scan_rvv10_gap_without_spin_orbit_coupling_eV": 0.83, "spin_orbit_coupling_included": true, "bare_ionisation_energy_eV": 5.99, "bare_electron_affinity_eV": 4.6}, "film": {"formula": "LiI", "space_group": "Fm-3m", "lattice_lengths_A": [5.97, 5.97, 5.97], "face": "(110)", "cells_in_the_ending": 1, "outer_planes_before_relaxing": "LiI, LiI at 2.1 Å", "on_the_relaxed_bare_face": "each element's outermost atom lies at a depth of 0.0 Å for I and 0.4 Å for Li", "note": "The lattice lengths are the unstrained crystal's, and the bare levels the strained film's.", "hse06_gap_eV": 4.96, "r2scan_rvv10_gap_without_spin_orbit_coupling_eV": 4.96, "spin_orbit_coupling_included": true, "bare_ionisation_energy_eV": 6.26, "bare_electron_affinity_eV": 1.29}, "fit": "3 cells of LiI(110) on 2 of AgGaSe₂(101), with [001] along [010], in 74.7 Å² and 134 atoms; the film is strained by +0.2% and −1.4% in the plane and +0.4% along its normal", "values": {"valence_offset_eV": -0.88, "conduction_offset_eV": 2.69, "work_of_separation_J_per_m2": 0.3, "shortest_distance_across_A": 2.54, "interface_dipole_eV": -0.61, "alignment": "straddling (type I), with the lower conduction edge in AgGaSe₂ and the higher valence edge in AgGaSe₂"}, "standard_errors": {"work_of_separation_J_per_m2": 0.01, "valence_offset_eV": 0.05, "conduction_offset_eV": 0.05, "interface_dipole_eV": 0.15, "shortest_distance_across_A": 0.08}, "definitions": {"valence_offset_eV": "The film's valence edge less the substrate's.", "conduction_offset_eV": "The film's conduction edge less the substrate's.", "work_of_separation_J_per_m2": "The energy to part the interface into two relaxed slabs, with the film still strained.", "shortest_distance_across_A": "The shortest distance between an atom of the substrate and one of the film.", "interface_dipole_eV": "How far joining raises the film's levels against the substrate's, from where a common vacuum level puts them.", "standard_errors": "Rough allowances for tied endings, a field in a slab, charge in r²SCAN's bands or a semimetal's gap on the k-mesh. They aren't statistical, and leave out the method's own error."}, "search": ["the learned potential PET-MAD, with D3's dispersion, relaxed 32 placings of 2 pairs of endings, and has a work of separation of 0.29 J/m² for this one", "AgGaSe₂ ends, before relaxing and in one cell of its face, in Se, Ga at 0.5 Å, Se at 1.2 Å, Ga at 1.8 Å", "LiI ends, before relaxing and in one cell of its face, in LiI, LiI at 2.1 Å"], "other_endings": ["in the same DFT with AgGaSe₂ ending in Ag, Se at 0.7 Å, Ag at 1.3 Å, Se at 2.1 Å, which ranks 0.01 J/m² behind: valence offset −0.78 eV, conduction offset +2.79 eV, dipole −0.31 eV and work of separation 0.29 J/m², with a bare ionisation energy of 5.78 eV for AgGaSe₂ and Li–Se nearest across (its joined cell's furthest atom, of Ag, moved 1.12 Å)", "another pair of endings ties with the first, in this ranking or in the potential's alone, so its values could have come first"], "bonding": "shortest distance across 2.54 Å (Li–Se, the film's atom first); contacts within 1.17 times their covalent radii and 0.7 Å of both atoms' shortest: Li–Se 2.7 per nm² at 2.54–2.80 Å, I–Ga 1.3 per nm² at 2.62 Å", "structure": {"cell_A": [[5.982, 0.0, 0.0], [0.0, 12.482, 0.0], [0.0, 0.0, 57.6]], "symbols": "Ag Se Ag Se Ga Se Ga Se Ag Se Ag Se Ga Se Ga Se Ag Se Ag Se Ga Se Ga Se Ag Se Ag Se Ga Se Ga Se Ag Se Ag Se Ga Se Ga Se Ag Se Ag Se Ga Se Ga Se Ag Se Ag Se Ga Se Ga Se Ag Se Ag Se Ga Se Ga Se Ag Se Ag Se Ga Se Ga Se Ag Se Ag Se Ga Se Ga Se Li I Li I Li I Li I Li I Li I Li I Li I Li I Li I Li I Li I Li I Li I Li I Li I Li I Li I Li I Li I Li I Li I Li I Li I Li I Li I Li I", "substrate_atoms": 80, "positions_from_the_learned_potential_A": [[2.8, 4.95, 7.15], [3.88, 0.16, 6.6], [5.67, 1.47, 7.94], [4.62, 3.88, 8.43], [0.08, 5.86, 8.77], [1.71, 1.49, 9.54], [3.0, 3.44, 10.18], [1.49, 5.26, 10.66], [5.98, 1.02, 11.49], [4.3, 2.93, 12.14], [5.98, 4.85, 12.8], [1.5, 0.62, 13.62], [2.99, 2.45, 14.11], [1.68, 4.37, 14.77], [5.98, 0.05, 15.42], [4.49, 1.88, 15.92], [5.98, 3.88, 16.74], [4.3, 5.8, 17.39], [2.99, 1.48, 18.05], [1.5, 3.49, 18.87], [2.99, 5.32, 19.36], [4.67, 0.99, 20.02], [5.98, 2.91, 20.67], [4.49, 4.74, 21.17], [2.99, 0.51, 21.98], [1.31, 2.43, 22.64], [2.99, 4.34, 23.3], [4.49, 0.11, 24.12], [5.98, 1.94, 24.61], [4.67, 3.86, 25.27], [5.98, 5.78, 25.92], [1.5, 1.37, 26.42], [2.86, 3.48, 27.15], [1.29, 5.41, 27.9], [0.07, 0.86, 28.57], [4.52, 2.95, 29.12], [0.02, 4.73, 29.85], [1.58, 0.4, 30.63], [2.94, 2.35, 30.84], [1.68, 4.28, 31.51], [5.79, 11.19, 7.15], [0.89, 6.4, 6.6], [2.68, 7.71, 7.94], [1.63, 10.12, 8.43], [3.07, 12.1, 8.77], [4.7, 7.73, 9.54], [0.01, 9.68, 10.18], [4.48, 11.5, 10.66], [2.99, 7.26, 11.49], [1.31, 9.18, 12.14], [2.99, 11.09, 12.8], [4.49, 6.86, 13.62], [5.98, 8.69, 14.11], [4.67, 10.61, 14.77], [2.99, 6.29, 15.42], [1.5, 8.12, 15.92], [2.99, 10.12, 16.74], [1.31, 12.04, 17.39], [5.98, 7.72, 18.05], [4.49, 9.73, 18.87], [5.98, 11.56, 19.36], [1.68, 7.23, 20.02], [2.99, 9.15, 20.67], [1.5, 10.98, 21.17], [5.98, 6.75, 21.98], [4.3, 8.67, 22.64], [5.98, 10.59, 23.3], [1.5, 6.35, 24.12], [2.99, 8.18, 24.61], [1.68, 10.1, 25.27], [2.99, 12.02, 25.92], [4.49, 7.61, 26.42], [0.01, 9.62, 27.29], [4.27, 11.51, 27.91], [3.26, 7.05, 28.69], [1.64, 9.09, 29.31], [2.96, 11.08, 29.93], [4.68, 6.55, 30.85], [5.72, 8.67, 30.62], [4.53, 10.4, 31.64], [4.69, 11.39, 50.58], [1.7, 11.39, 51.0], [1.68, 1.0, 49.05], [4.67, 0.99, 48.77], [4.67, 11.39, 46.64], [1.68, 11.39, 46.73], [1.69, 0.99, 44.63], [4.68, 0.99, 44.63], [4.68, 11.39, 42.51], [1.69, 11.39, 42.51], [1.69, 0.99, 40.39], [4.68, 0.99, 40.39], [4.67, 11.38, 38.35], [1.68, 11.33, 38.41], [1.77, 0.74, 36.39], [4.71, 0.93, 36.46], [4.64, 11.68, 34.16], [1.63, 11.54, 34.22], [4.69, 3.07, 50.58], [1.7, 3.07, 51.0], [1.68, 5.16, 49.05], [4.67, 5.15, 48.77], [4.67, 3.07, 46.64], [1.68, 3.07, 46.73], [1.69, 5.15, 44.63], [4.68, 5.15, 44.63], [4.68, 3.07, 42.51], [1.69, 3.07, 42.51], [1.69, 5.15, 40.39], [4.68, 5.15, 40.39], [4.69, 3.03, 38.31], [1.7, 3.15, 38.15], [1.77, 5.46, 36.22], [4.71, 5.08, 35.82], [5.88, 4.22, 33.34], [4.43, 1.93, 32.94], [4.69, 7.23, 50.58], [1.7, 7.23, 51.0], [1.68, 9.32, 49.05], [4.67, 9.31, 48.77], [4.67, 7.23, 46.64], [1.68, 7.23, 46.73], [1.69, 9.31, 44.63], [4.68, 9.31, 44.63], [4.68, 7.23, 42.51], [1.69, 7.23, 42.51], [1.69, 9.31, 40.39], [4.68, 9.31, 40.39], [4.68, 7.31, 38.31], [1.69, 7.25, 38.28], [1.63, 9.42, 35.96], [4.63, 9.3, 36.16], [4.45, 7.4, 34.16], [1.56, 7.27, 33.94]], "relaxed_positions_A": [[2.8, 4.95, 7.15], [3.88, 0.16, 6.6], [5.67, 1.47, 7.94], [4.62, 3.88, 8.43], [0.08, 5.86, 8.77], [1.71, 1.49, 9.54], [3.0, 3.44, 10.18], [1.49, 5.26, 10.66], [5.98, 1.02, 11.49], [4.3, 2.93, 12.14], [5.98, 4.85, 12.8], [1.5, 0.62, 13.62], [2.99, 2.45, 14.11], [1.68, 4.37, 14.77], [5.98, 0.05, 15.42], [4.49, 1.88, 15.92], [5.98, 3.88, 16.74], [4.3, 5.8, 17.39], [2.99, 1.48, 18.05], [1.5, 3.49, 18.87], [2.99, 5.32, 19.36], [4.67, 0.99, 20.02], [5.98, 2.91, 20.67], [4.49, 4.74, 21.17], [2.99, 0.51, 21.98], [1.31, 2.43, 22.64], [2.99, 4.34, 23.3], [4.49, 0.11, 24.12], [5.98, 1.94, 24.61], [4.67, 3.86, 25.27], [5.98, 5.78, 25.92], [1.5, 1.37, 26.42], [2.85, 3.49, 27.15], [1.29, 5.42, 27.91], [0.08, 0.86, 28.58], [4.53, 2.96, 29.11], [0.03, 4.73, 29.84], [1.59, 0.39, 30.64], [2.94, 2.35, 30.82], [1.69, 4.28, 31.5], [5.79, 11.19, 7.15], [0.89, 6.4, 6.6], [2.68, 7.71, 7.94], [1.63, 10.12, 8.43], [3.07, 12.1, 8.77], [4.7, 7.73, 9.54], [0.01, 9.68, 10.18], [4.48, 11.5, 10.66], [2.99, 7.26, 11.49], [1.31, 9.18, 12.14], [2.99, 11.09, 12.8], [4.49, 6.86, 13.62], [5.98, 8.69, 14.11], [4.67, 10.61, 14.77], [2.99, 6.29, 15.42], [1.5, 8.12, 15.92], [2.99, 10.12, 16.74], [1.31, 12.04, 17.39], [5.98, 7.72, 18.05], [4.49, 9.73, 18.87], [5.98, 11.56, 19.36], [1.68, 7.23, 20.02], [2.99, 9.15, 20.67], [1.5, 10.98, 21.17], [5.98, 6.75, 21.98], [4.3, 8.67, 22.64], [5.98, 10.59, 23.3], [1.5, 6.35, 24.12], [2.99, 8.18, 24.61], [1.68, 10.1, 25.27], [2.99, 12.02, 25.92], [4.49, 7.61, 26.42], [0.03, 9.61, 27.29], [4.28, 11.5, 27.91], [3.28, 7.04, 28.69], [1.65, 9.09, 29.31], [2.97, 11.08, 29.92], [4.69, 6.56, 30.85], [5.75, 8.67, 30.64], [4.53, 10.38, 31.64], [4.69, 11.39, 50.64], [1.7, 11.39, 51.05], [1.69, 0.99, 49.11], [4.67, 0.99, 48.83], [4.67, 11.39, 46.7], [1.69, 11.39, 46.79], [1.69, 0.99, 44.69], [4.68, 0.99, 44.69], [4.68, 11.39, 42.57], [1.69, 11.39, 42.57], [1.69, 0.99, 40.45], [4.68, 0.99, 40.45], [4.67, 11.37, 38.36], [1.69, 11.33, 38.45], [1.75, 0.74, 36.4], [4.7, 0.92, 36.48], [4.65, 11.68, 34.13], [1.64, 11.56, 34.22], [4.69, 3.07, 50.64], [1.7, 3.07, 51.05], [1.69, 5.15, 49.11], [4.67, 5.15, 48.83], [4.67, 3.07, 46.7], [1.69, 3.06, 46.79], [1.69, 5.15, 44.69], [4.68, 5.15, 44.69], [4.68, 3.07, 42.57], [1.69, 3.07, 42.57], [1.69, 5.15, 40.45], [4.68, 5.15, 40.45], [4.69, 3.03, 38.32], [1.7, 3.15, 38.18], [1.74, 5.48, 36.19], [4.71, 5.08, 35.8], [5.88, 4.2, 33.3], [4.44, 1.93, 32.92], [4.69, 7.23, 50.64], [1.7, 7.23, 51.05], [1.69, 9.31, 49.11], [4.67, 9.31, 48.83], [4.67, 7.23, 46.7], [1.69, 7.23, 46.79], [1.69, 9.31, 44.69], [4.68, 9.31, 44.69], [4.68, 7.23, 42.57], [1.69, 7.23, 42.57], [1.69, 9.31, 40.45], [4.68, 9.31, 40.45], [4.69, 7.31, 38.3], [1.69, 7.24, 38.31], [1.62, 9.41, 35.94], [4.62, 9.3, 36.17], [4.44, 7.43, 34.1], [1.57, 7.3, 33.91]], "largest_force_eV_per_A": 0.027}, "notes_on_the_results": {"warnings": ["The joined cell has rearranged, moving an atom of I in LiI by 3.2 Å, and another search could end elsewhere.", "The crystals have begun to react or mix, and the values include that. These atoms have lost at least half of their shortest bonds to their own crystal, and are bonded to the other: 1 I of LiI (from Li to Ga)."]}, "run_times": ["structure search with the learned potential PET-MAD and D3 (134 atoms): 285 s on 16 vCPUs (AMD EPYC).", "r²SCAN+rVV10 potentials and edges of a bulk crystal in our DFT code, 2 runs (2 to 8 atoms): 4 to 7 s each on 16 vCPUs (AMD EPYC, Intel Xeon).", "HSE06 band edges of a bulk crystal in our DFT code, 2 runs (2 to 8 atoms): 6 to 15 s each on 16 vCPUs (AMD EPYC).", "r²SCAN+rVV10 relaxation of a slab in our DFT code, 5 runs (54 to 134 atoms): 19 to 298 s each on 16 vCPUs (AMD EPYC).", "r²SCAN+rVV10 single point of a slab in our DFT code, 5 runs (54 to 134 atoms): 26 to 149 s each on 16 vCPUs (AMD EPYC, Intel Xeon)."]}